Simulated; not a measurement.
{"material": "amorphous Si₉₃Sr₇ oxide", "family": "silicate, aluminate and oxynitride glasses", "design": {"Al": 0, "Mg": 0, "Sr": 7, "La": 0, "Y": 0, "Sc": 0, "Ta": 0, "Ti": 0, "nitrogen": 0}, "nominal_atomic_percent": {"Si": 31.74, "Sr": 2.39, "O": 65.87}, "method": "One small cell of this glass, which a learned potential quenched from the melt. r²SCAN in the DFT code relaxed the atoms without spin, in a cell whose volume the potential had set, and HSE06 was run on the result. A gap lies between a cell's highest filled and lowest empty levels at Γ, so tail and defect states count. The formation energy is from the elements' crystals and O₂ and N₂ molecules, with no correction. The quench is many orders of magnitude faster than any real melt's, and the glass has no hydrogen or pores, so a deposited film may be denser or lighter. This composition may crystallise or unmix when it is really melted.", "check_against_measurements": "None of these values has been checked against measurements.", "atoms_in_the_cell": {"O": 52, "Si": 25, "Sr": 2}, "shows_crystalline_order": false, "formation_energy_ev_per_atom": -2.933, "r2scan_gap_ev": 4.594, "hse06_gap_ev": 5.652, "relaxation": {"converged": true, "steps": 10, "energy_change_ev": -0.111, "largest_force_left_ev_per_angstrom": 0.05}, "structure_from_the_learned_potential": {"cubic_cell_side_angstrom": 10.635, "positions_angstrom": {"O": [[8.446, 8.147, 6.023], [10.456, 5.782, 2.725], [2.69, 7.217, 2.136], [3.673, 0.876, 6.551], [5.793, 4.198, 10.189], [6.98, 9.478, 4.077], [1.546, 1.618, 2.678], [2.463, 6.97, 6.716], [6.761, 6.939, 4.555], [7.77, 2.281, 5.552], [1.41, 4.711, 7.584], [8.454, 0.965, 7.736], [2.378, 8.501, 10.49], [9.25, 5.427, 9.424], [4.781, 9.772, 10.513], [6.457, 2.69, 8.022], [3.026, 10.432, 8.792], [4.983, 6.344, 6.443], [0.603, 5.73, 5.237], [2.128, 4.536, 10.213], [0.392, 8.229, 1.785], [5.897, 4.536, 4.542], [0.784, 3.556, 3.942], [6.948, 6.509, 10.22], [3.555, 1.236, 0.978], [0.091, 3.158, 9.225], [8.803, 3.641, 7.506], [5.09, 8.469, 2.535], [4.745, 6.268, 1.064], [4.568, 3.568, 2.434], [4.336, 8.845, 6.219], [6.76, 5.029, 1.938], [4.103, 7.948, 8.596], [9.068, 7.135, 0.773], [10.37, 9.517, 6.953], [1.169, 0.847, 7.407], [9.455, 1.985, 3.335], [2.051, 9.776, 5.515], [7.088, 2.792, 3.119], [1.008, 0.585, 0.318], [10.559, 6.943, 7.325], [8.96, 7.85, 3.395], [5.83, 0.219, 2.026], [4.469, 10.452, 4.248], [2.411, 9.834, 2.131], [8.973, 4.331, 4.409], [8.794, 7.985, 8.772], [0.315, 0.937, 5.003], [4.29, 6.383, 3.851], [8.171, 3.033, 9.993], [2.668, 2.553, 8.51], [5.924, 1.557, 10.397]], "Si": [[2.087, 0.657, 1.452], [3.597, 9.141, 9.595], [5.011, 0.568, 0.668], [5.493, 6.037, 4.917], [3.961, 7.489, 7.03], [1.928, 8.47, 1.428], [2.729, 1.089, 7.871], [1.134, 6.054, 6.741], [9.256, 3.857, 9.047], [5.981, 3.953, 2.982], [1.63, 3.791, 8.933], [4.286, 7.101, 2.399], [9.84, 7.221, 2.183], [5.607, 9.835, 3.257], [3.65, 10.167, 5.602], [10.464, 4.89, 4.115], [0.755, 10.526, 6.149], [0.384, 1.961, 3.746], [8.526, 6.797, 9.921], [7.85, 2.305, 7.171], [6.081, 5.482, 0.524], [8.307, 2.836, 4.144], [6.545, 2.85, 9.65], [9.497, 8.135, 7.255], [7.813, 8.14, 4.519]], "Sr": [[2.498, 4.285, 1.827], [10.081, 0.46, 9.275]]}}, "structure_relaxed_by_dft": {"cubic_cell_side_angstrom": 10.635, "positions_angstrom": {"O": [[8.446, 8.136, 5.976], [10.421, 5.799, 2.724], [2.711, 7.201, 2.12], [3.631, 0.882, 6.56], [5.768, 4.199, 10.209], [6.973, 9.52, 4.088], [1.543, 1.551, 2.723], [2.461, 6.956, 6.751], [6.73, 6.974, 4.519], [7.725, 2.273, 5.553], [1.371, 4.693, 7.572], [8.475, 1.004, 7.749], [2.4, 8.513, 10.488], [9.292, 5.433, 9.407], [4.8, 9.756, 10.565], [6.431, 2.672, 8.033], [3.119, 10.45, 8.823], [4.973, 6.351, 6.418], [0.64, 5.722, 5.208], [2.073, 4.529, 10.209], [0.409, 8.234, 1.778], [5.972, 4.537, 4.54], [0.802, 3.569, 3.868], [6.975, 6.484, 10.178], [3.544, 1.237, 0.995], [0.05, 3.138, 9.199], [8.747, 3.678, 7.491], [5.081, 8.47, 2.585], [4.789, 6.314, 1.033], [4.638, 3.589, 2.399], [4.304, 8.846, 6.219], [6.8, 5.062, 1.925], [4.122, 7.944, 8.599], [9.093, 7.151, 0.729], [10.339, 9.505, 6.911], [1.157, 0.766, 7.516], [9.469, 1.948, 3.389], [2.018, 9.788, 5.524], [7.134, 2.798, 3.083], [1.018, 0.587, 0.339], [10.538, 6.926, 7.283], [8.921, 7.879, 3.339], [5.812, 0.247, 2.064], [4.438, 10.465, 4.262], [2.434, 9.812, 2.135], [9.009, 4.303, 4.426], [8.785, 7.983, 8.732], [0.361, 1.037, 5.108], [4.317, 6.311, 3.804], [8.147, 3.061, 9.976], [2.638, 2.547, 8.526], [5.918, 1.565, 10.419]], "Si": [[2.09, 0.631, 1.471], [3.636, 9.136, 9.611], [5.009, 0.576, 0.69], [5.497, 6.027, 4.902], [3.962, 7.488, 7.033], [1.957, 8.451, 1.423], [2.717, 1.074, 7.905], [1.129, 6.038, 6.728], [9.229, 3.865, 9.017], [6.034, 3.976, 2.966], [1.592, 3.778, 8.931], [4.308, 7.087, 2.385], [9.835, 7.235, 2.16], [5.585, 9.847, 3.281], [3.615, 10.175, 5.617], [10.476, 4.885, 4.094], [0.745, 10.544, 6.199], [0.399, 1.962, 3.776], [8.541, 6.783, 9.885], [7.832, 2.316, 7.177], [6.104, 5.488, 0.514], [8.31, 2.821, 4.161], [6.519, 2.864, 9.65], [9.486, 8.129, 7.213], [7.79, 8.16, 4.483]], "Sr": [[2.542, 4.165, 1.79], [9.986, 0.519, 9.391]]}}, "run_times": ["a learned potential's quench at 7 K/ps in LAMMPS, 4 melts to a run, 4 runs (399 to 401 atoms): 3,899 to 3,991 s each on 4 vCPUs (AMD EPYC).", "a learned potential's quench of 6 small cells in LAMMPS (79 atoms): 192 s on 4 vCPUs (AMD EPYC).", "r²SCAN relaxation, 6 runs (79 atoms): 38 to 92 s each on 16 vCPUs (AMD EPYC, Intel Xeon).", "r²SCAN single point, 6 runs (79 atoms): 9 to 15 s each on 16 vCPUs (Intel Xeon).", "HSE06 single point, 6 runs (79 atoms): 19 to 37 s each on 16 vCPUs (Intel Xeon)."]}